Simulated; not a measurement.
{"series": "Thermal ALD on Pt(111) with O2 and then CH3OH", "what_changes": "the metal's precursor", "about": "These values are gathered from the members' own records, and the series may have further members that aren't given here. A pair of members is compared in the methods that have both. The methods disagree on it if two put it in opposite orders, each by more than any stated margin, and it's otherwise too close to tell if one is within that margin. Signs are counted likewise. A percentage is null where the mean size is within the margin. Agreement between methods doesn't show that they're right.", "quantities": [{"quantity": "the lowest temperature at which the film grows, limited or not, in K", "methods_and_checks": ["Our own mean-field simulations of thermal ALD on one face of the film, every 25 °C from 50 to 650 °C, with rate constants from plane-wave DFT: rev-vdW-DF2's structures and vibrations, and each functional's single points. Doses are 10 Pa of the precursor for 2 s and 100 Pa of each co-reactant for 10 s. optB88-vdW is close kin to rev-vdW-DF2, and RPBE has no dispersion, which can give a molecule a false barrier to landing. The model has only the film's own surface and buries free carbon only where a quantity says so, so it can miss the decomposition that ends a real window. It assumes that by-products never return, so that an uphill cycle can run, that a dose of Si or B limits itself, and that just one layer of a compound film can react in a cycle, and mixes freely. It also assumes that H and a co-reactant's own species don't crowd the precursor's, though in DFT's layers they do. Many windows rest on that, so a note gives rev-vdW-DF2's value with shared crowding where it differs. Each cycle has its own list of steps, whose choice can change a carbon-bearing precursor's growth hundreds of times, and decide whether there is any. A full layer can jam, since a step's products need their whole size in it, which can give a false lack of growth. Growth can be very sensitive to those sizes: making one residue 7% smaller cut one cycle's a hundredfold, and giving fragments that differ only in H their own sizes, in place of one, moved some onsets by over 200 K, in several functionals alike. Growth counts as the film's where it's near its composition, the precursor doesn't go on depositing with its residues, and no one foreign solid stays favoured, with over one atom a nm² of its foreign elements on the face, through all the doses (in unlimited growth, the precursor's) of the last cycle, or of most of the last ones where they swing. One usually is after some dose, so a real film may be impure. Growth doesn't count as self-limited where a longer dose of the precursor, or of a co-reactant with Al or Zn, was found to raise the deposit steeply, to several layers. All four functionals put every checked deposition from a halide, a carbonyl or RuO4 too far uphill, by about half of its enthalpy's mean size, so a lack of growth, or etching, may be false even where they agree. This model missed our pass mark against published processes (70% of each outcome right, and temperatures within 50 K, better than guessing their median and 75% in order). So did an earlier version, whose cases guided its changes. It ran at its own doses, on flat faces, and is fitted to no case, but wasn't built blind to any. Growth counted, self-limited or not, at any temperature that the paper tried, unless one foreign solid stayed favoured. The figures are rev-vdW-DF2's. Its new cases are too few for a pass. Of 6 processes that grew the metal, it grew it in 3, but all of those are just old cases with one more dose. In 6 that grew an oxide or a nitride, it grew no metal, but nothing else either. For 7 precursors, its temperatures of decomposition were a mean 219 K from the published ones (42% of the absolute temperature; +162 K with its sign), or 120 K (23%; +40 K) if their carbon can become graphite, against 85 K for guessing their median. Many of the published ones are only upper bounds, and one is disputed. On the old cases, which are no test of the changes, it grew the metal in 19 of the 24 that did (RPBE in 4, and rev-vdW-DF2 in 2 if every adsorbate crowds every other), and wrongly in 3 of the 11 that didn't. It was off by 78 K (16%; +58 K) in 18 lowest reported temperatures of growth, against 47 K for guessing, and by 267 K (50%; +255 K) in 8 of decomposition, or 126 K (24%; +37 K) with graphite, against 86 K. Temperatures outside 50 to 650 °C count as those ends, and without graphite 9 of the 15 precursors didn't decompose below 650 °C. Most of the processes that grew the metal burn the ligands of Ru, Rh or Ir, and none confirms the model's growth from a chloride, or of a silicide or an aluminide. The model also missed our pass mark on published processes for Co, Cu, Ni, Pt, W and four nitrides, with no silicide or aluminide among them. They were listed beforehand, but the model was then changed after runs on closely related cycles, and a few weren't calculated. In rev-vdW-DF2 it grew the metal in 13 of 15 that did (7 if every adsorbate crowds every other, and 4 in RPBE), though two of those were only a Cu precursor's own decomposition. The count stayed at 13 until more of nitrogen's steps were added, which made it 14, but that came after these results had been seen, so the gain is no test. It grew the metal in just 2 of 12 more that had been set aside as poorer tests. It grew a conducting nitride in 2 of 10 that did, and only from 450 °C. Of 28 that gave an oxide, another nitride or nothing, it wrongly grew the conductor in 11 (4 with that crowding), and nothing in 14. With O₂ or O₃ as the only co-reactant, all 12 processes of Co, Cu, Ni and W really gave oxides, but it gave the metal in 7. It was off by a mean 122 K (23% of the absolute temperature; +89 K with its sign) in 11 lowest reported temperatures of growth, most of all on the nitrides, against 79 K for guessing their median. In 11 temperatures of decomposition, many only bounds and none on Cu or Ni, it was off by 264 K (51%; +264 K), or 135 K (26%; +84 K) with graphite, against 66 K. Those figures count as 650 °C the 2 that didn't grow below that, and the 7 that didn't decompose (1 with graphite)."], "members": [{"member": "Pt(CH2CHCH2)2", "note": "None up to 923 K in RPBE. With shared crowding, none. The cycles already deposit from 373 K in rev-vdW-DF2 (solid C), 398 K in r²SCAN+rVV10 (solid C), 323 K in optB88-vdW (solid C) and 473 K in RPBE (solid C), and only the favouring of that solid keeps this from counting. How much of it would form wasn't calculated. At 300 °C rev-vdW-DF2 favours solid C after Pt(CH2CHCH2)2, by 1.39 eV an atom; and Pt3O4 after O2, by 0.12 eV an atom; and C after CH3OH, by 0.09 eV an atom. The model keeps such atoms on top, for another dose to remove, so a real film may be less pure, or that solid. Its outcome depends on steps whose tops weren't found. As the precursor lands, a ligand already lets go of much of its hold on the metal, so its binding includes that, and its first barriers aren't those of the whole molecule. Whether a search finds such a form is partly chance, and can make similar precursors' binding differ by over 2 eV. The precursor's carbon has no sink in the model's main runs, so any that stays shuts the face, and limits the growth by assumption. A lack of deposition by the precursor alone, or a window's upper end, is therefore no sign that it's stable. In the other limit, if its carbon can also become graphite with no barrier, which may be too easy, the precursor alone first goes on depositing at 50 °C in rev-vdW-DF2. Only bare C atoms and chains become graphite, so any other fragments can jam the face, and delay that by over 100 K. PtO2 leaves as fast as its vapour pressure in the model allows at 450 to 500 °C in optB88-vdW. That rate is an upper bound, and the pressure can be several powers of ten off, so any etching, onset or end of growth there is unsure. Growth counts as self-limited at 250 to 325 °C in rev-vdW-DF2; 300 to 400 °C in r²SCAN+rVV10; 275 °C in optB88-vdW, though it's unlimited at a lower temperature. Only thresholds tell the two apart, so it may still rise in step with the dose.", "rev-vdW-DF2": 523.0, "r²SCAN+rVV10": 598.0, "optB88-vdW": 548.0}, {"member": "Pt(CH3)2(CO)2", "note": "None up to 923 K in rev-vdW-DF2, r²SCAN+rVV10, optB88-vdW and RPBE. The cycles already deposit from 398 K in rev-vdW-DF2 (solid C), 398 K in r²SCAN+rVV10 (solid C), 398 K in optB88-vdW (solid C) and 373 K in RPBE (solid C), and only the favouring of that solid keeps this from counting. How much of it would form wasn't calculated. The precursor's carbon has no sink in the model's main runs, so any that stays shuts the face, and limits the growth by assumption. A lack of deposition by the precursor alone, or a window's upper end, is therefore no sign that it's stable. In the other limit, if its carbon can also become graphite with no barrier, which may be too easy, the precursor alone first goes on depositing at 125 °C in rev-vdW-DF2. Only bare C atoms and chains become graphite, so any other fragments can jam the face, and delay that by over 100 K. PtO2 leaves as fast as its vapour pressure in the model allows at 450 to 500 °C in optB88-vdW. That rate is an upper bound, and the pressure can be several powers of ten off, so any etching, onset or end of growth there is unsure. Growth counts as self-limited at 175 to 200 °C in RPBE, though it's unlimited at a lower temperature. Only thresholds tell the two apart, so it may still rise in step with the dose."}, {"member": "Pt(CH3)2(cod)", "note": "None up to 923 K in RPBE. With shared crowding, none. The cycles already deposit from 448 K in rev-vdW-DF2 (solid C), 523 K in r²SCAN+rVV10 (solid C) and 448 K in optB88-vdW (solid C), and only the favouring of that solid keeps this from counting. How much of it would form wasn't calculated. At 325 °C rev-vdW-DF2 favours solid C after Pt(CH3)2(cod), by 1.05 eV an atom; and Pt3O4 after O2, by 0.10 eV an atom; and C after CH3OH, by 0.09 eV an atom. The model keeps such atoms on top, for another dose to remove, so a real film may be less pure, or that solid. Its outcome depends on steps whose tops weren't found. As the precursor lands, a ligand already lets go of much of its hold on the metal, so its binding includes that, and its first barriers aren't those of the whole molecule. Whether a search finds such a form is partly chance, and can make similar precursors' binding differ by over 2 eV. The precursor's carbon has no sink in the model's main runs, so any that stays shuts the face, and limits the growth by assumption. A lack of deposition by the precursor alone, or a window's upper end, is therefore no sign that it's stable. In the other limit, if its carbon can also become graphite with no barrier, which may be too easy, the precursor alone first goes on depositing at 450 °C in rev-vdW-DF2. Only bare C atoms and chains become graphite, so any other fragments can jam the face, and delay that by over 100 K. PtO2 leaves as fast as its vapour pressure in the model allows at 450 to 500 °C in optB88-vdW. That rate is an upper bound, and the pressure can be several powers of ten off, so any etching, onset or end of growth there is unsure. At 125 °C in optB88-vdW the cycles don't settle, but swing, and their mean is given. Such swings need the model's uniform layer, and may not be real. Up to 400 °C the film is etched as PtO2 in only some functionals (300 to 400 °C in RPBE), so that may be their error. At 300 °C that gas's vapour pressure is about 1e-11 Pa in rev-vdW-DF2, 1e-18 Pa in r²SCAN+rVV10, 1e-12 Pa in optB88-vdW and 1e2 Pa in RPBE.", "rev-vdW-DF2": 523.0, "r²SCAN+rVV10": 623.0, "optB88-vdW": 523.0}, {"member": "Pt(CH3)3Cp", "note": "None up to 923 K in RPBE. The cycles already deposit from 423 K in rev-vdW-DF2 (solid C), 498 K in r²SCAN+rVV10 (solid C) and 398 K in optB88-vdW (solid C), and only the favouring of that solid keeps this from counting. How much of it would form wasn't calculated. At 325 °C rev-vdW-DF2 favours solid C after Pt(CH3)3Cp, by 0.96 eV an atom; and Pt3O4 after O2, by 0.10 eV an atom; and C after CH3OH, by 0.09 eV an atom. The model keeps such atoms on top, for another dose to remove, so a real film may be less pure, or that solid. Its outcome depends on steps whose tops weren't found. As the precursor lands, a ligand already lets go of much of its hold on the metal, so its binding includes that, and its first barriers aren't those of the whole molecule. Whether a search finds such a form is partly chance, and can make similar precursors' binding differ by over 2 eV. The precursor's carbon has no sink in the model's main runs, so any that stays shuts the face, and limits the growth by assumption. A lack of deposition by the precursor alone, or a window's upper end, is therefore no sign that it's stable. In the other limit, if its carbon can also become graphite with no barrier, which may be too easy, the precursor alone first goes on depositing at 425 °C in rev-vdW-DF2. Only bare C atoms and chains become graphite, so any other fragments can jam the face, and delay that by over 100 K. PtO2 leaves as fast as its vapour pressure in the model allows at 450 to 500 °C in optB88-vdW. That rate is an upper bound, and the pressure can be several powers of ten off, so any etching, onset or end of growth there is unsure. Up to 400 °C the film is etched as PtO2 in only some functionals (300 to 400 °C in RPBE), so that may be their error. At 300 °C that gas's vapour pressure is about 1e-11 Pa in rev-vdW-DF2, 1e-18 Pa in r²SCAN+rVV10, 1e-12 Pa in optB88-vdW and 1e2 Pa in RPBE.", "rev-vdW-DF2": 498.0, "r²SCAN+rVV10": 623.0, "optB88-vdW": 498.0}, {"member": "Pt(MeCp)(CH3)3", "note": "None up to 923 K in RPBE. With shared crowding, 573 K. The cycles already deposit from 473 K in rev-vdW-DF2 (solid C), 548 K in r²SCAN+rVV10 (solid C) and 448 K in optB88-vdW (solid C), and only the favouring of that solid keeps this from counting. How much of it would form wasn't calculated. At 325 °C rev-vdW-DF2 favours solid C after Pt(MeCp)(CH3)3, by 0.99 eV an atom; and Pt3O4 after O2, by 0.10 eV an atom; and C after CH3OH, by 0.09 eV an atom. The model keeps such atoms on top, for another dose to remove, so a real film may be less pure, or that solid. Its outcome depends on steps whose tops weren't found. The precursor's carbon has no sink in the model's main runs, so any that stays shuts the face, and limits the growth by assumption. A lack of deposition by the precursor alone, or a window's upper end, is therefore no sign that it's stable. In the other limit, if its carbon can also become graphite with no barrier, which may be too easy, the precursor alone first goes on depositing at 425 °C in rev-vdW-DF2. Only bare C atoms and chains become graphite, so any other fragments can jam the face, and delay that by over 100 K. PtO2 leaves as fast as its vapour pressure in the model allows at 450 to 500 °C in optB88-vdW. That rate is an upper bound, and the pressure can be several powers of ten off, so any etching, onset or end of growth there is unsure. Up to 400 °C the film is etched as PtO2 in only some functionals (300 to 400 °C in RPBE), so that may be their error. At 300 °C that gas's vapour pressure is about 1e-11 Pa in rev-vdW-DF2, 1e-18 Pa in r²SCAN+rVV10, 1e-12 Pa in optB88-vdW and 1e2 Pa in RPBE.", "rev-vdW-DF2": 523.0, "r²SCAN+rVV10": 623.0, "optB88-vdW": 523.0}, {"member": "Pt(PF3)4", "note": "None up to 923 K in RPBE. Perhaps lower in r²SCAN+rVV10. With shared crowding, 373 K. The cycles already deposit from 323 K in rev-vdW-DF2 (solid C) and 323 K in optB88-vdW (solid C), and only the favouring of that solid keeps this from counting. How much of it would form wasn't calculated. Its outcome depends on steps whose tops weren't found. PtO2 leaves as fast as its vapour pressure in the model allows at 450 to 500 °C in optB88-vdW. That rate is an upper bound, and the pressure can be several powers of ten off, so any etching, onset or end of growth there is unsure. Up to 400 °C the film is etched as PtO2 in only some functionals (300 to 400 °C in RPBE), so that may be their error. At 300 °C that gas's vapour pressure is about 1e-11 Pa in rev-vdW-DF2, 1e-18 Pa in r²SCAN+rVV10, 1e-12 Pa in optB88-vdW and 1e2 Pa in RPBE.", "rev-vdW-DF2": 498.0, "r²SCAN+rVV10": 323.0, "optB88-vdW": 473.0}, {"member": "Pt(acac)2", "note": "None up to 923 K in RPBE. The cycles already deposit from 423 K in rev-vdW-DF2 (solid C), 423 K in r²SCAN+rVV10 (solid C) and 398 K in optB88-vdW (solid C), and only the favouring of that solid keeps this from counting. How much of it would form wasn't calculated. At 325 °C rev-vdW-DF2 favours solid C after Pt(acac)2, by 1.12 eV an atom; and Pt3O4 after O2, by 0.10 eV an atom; and C after CH3OH, by 0.09 eV an atom. The model keeps such atoms on top, for another dose to remove, so a real film may be less pure, or that solid. Its outcome depends on steps whose tops weren't found. The precursor's carbon has no sink in the model's main runs, so any that stays shuts the face, and limits the growth by assumption. A lack of deposition by the precursor alone, or a window's upper end, is therefore no sign that it's stable. In the other limit, if its carbon can also become graphite with no barrier, which may be too easy, the precursor alone first goes on depositing at 175 °C in rev-vdW-DF2. Only bare C atoms and chains become graphite, so any other fragments can jam the face, and delay that by over 100 K. PtO2 leaves as fast as its vapour pressure in the model allows at 450 to 500 °C in optB88-vdW. That rate is an upper bound, and the pressure can be several powers of ten off, so any etching, onset or end of growth there is unsure. Up to 400 °C the film is etched as PtO2 in only some functionals (300 to 400 °C in RPBE), so that may be their error. At 300 °C that gas's vapour pressure is about 1e-11 Pa in rev-vdW-DF2, 1e-18 Pa in r²SCAN+rVV10, 1e-12 Pa in optB88-vdW and 1e2 Pa in RPBE.", "rev-vdW-DF2": 523.0, "r²SCAN+rVV10": 598.0, "optB88-vdW": 498.0}], "agreement": {"all methods": {"on_each_member's_sign": {"agree": 6, "disagree": 0}, "on_each_pair's_order": {"agree": 0, "disagree": 0, "too_close_to_tell": 15}}, "r²SCAN+rVV10 against rev-vdW-DF2": {"on_each_member's_sign": {"agree": 6, "disagree": 0}, "on_each_pair's_order": {"agree": 0, "disagree": 0, "too_close_to_tell": 15}, "mean_difference": 50.0, "mean_absolute_difference_as_percent_of_the_mean_size": 21.0, "mean_absolute_difference_in_changes_between_members_as_percent_of_their_mean_size": null}, "optB88-vdW against rev-vdW-DF2": {"on_each_member's_sign": {"agree": 6, "disagree": 0}, "on_each_pair's_order": {"agree": 0, "disagree": 0, "too_close_to_tell": 15}, "mean_difference": -4.17, "mean_absolute_difference_as_percent_of_the_mean_size": 2.4, "mean_absolute_difference_in_changes_between_members_as_percent_of_their_mean_size": null}}}, {"quantity": "the lowest temperature at which the precursor by itself goes on depositing its metal, or a carbide, nitride, oxide or phosphide of it, in K", "methods_and_checks": ["Our own mean-field simulations of thermal ALD on one face of the film, every 25 °C from 50 to 650 °C, with rate constants from plane-wave DFT: rev-vdW-DF2's structures and vibrations, and each functional's single points. Doses are 10 Pa of the precursor for 2 s and 100 Pa of each co-reactant for 10 s. optB88-vdW is close kin to rev-vdW-DF2, and RPBE has no dispersion, which can give a molecule a false barrier to landing. The model has only the film's own surface and buries free carbon only where a quantity says so, so it can miss the decomposition that ends a real window. It assumes that by-products never return, so that an uphill cycle can run, that a dose of Si or B limits itself, and that just one layer of a compound film can react in a cycle, and mixes freely. It also assumes that H and a co-reactant's own species don't crowd the precursor's, though in DFT's layers they do. Many windows rest on that, so a note gives rev-vdW-DF2's value with shared crowding where it differs. Each cycle has its own list of steps, whose choice can change a carbon-bearing precursor's growth hundreds of times, and decide whether there is any. A full layer can jam, since a step's products need their whole size in it, which can give a false lack of growth. Growth can be very sensitive to those sizes: making one residue 7% smaller cut one cycle's a hundredfold, and giving fragments that differ only in H their own sizes, in place of one, moved some onsets by over 200 K, in several functionals alike. Growth counts as the film's where it's near its composition, the precursor doesn't go on depositing with its residues, and no one foreign solid stays favoured, with over one atom a nm² of its foreign elements on the face, through all the doses (in unlimited growth, the precursor's) of the last cycle, or of most of the last ones where they swing. One usually is after some dose, so a real film may be impure. Growth doesn't count as self-limited where a longer dose of the precursor, or of a co-reactant with Al or Zn, was found to raise the deposit steeply, to several layers. All four functionals put every checked deposition from a halide, a carbonyl or RuO4 too far uphill, by about half of its enthalpy's mean size, so a lack of growth, or etching, may be false even where they agree. This model missed our pass mark against published processes (70% of each outcome right, and temperatures within 50 K, better than guessing their median and 75% in order). So did an earlier version, whose cases guided its changes. It ran at its own doses, on flat faces, and is fitted to no case, but wasn't built blind to any. Growth counted, self-limited or not, at any temperature that the paper tried, unless one foreign solid stayed favoured. The figures are rev-vdW-DF2's. Its new cases are too few for a pass. Of 6 processes that grew the metal, it grew it in 3, but all of those are just old cases with one more dose. In 6 that grew an oxide or a nitride, it grew no metal, but nothing else either. For 7 precursors, its temperatures of decomposition were a mean 219 K from the published ones (42% of the absolute temperature; +162 K with its sign), or 120 K (23%; +40 K) if their carbon can become graphite, against 85 K for guessing their median. Many of the published ones are only upper bounds, and one is disputed. On the old cases, which are no test of the changes, it grew the metal in 19 of the 24 that did (RPBE in 4, and rev-vdW-DF2 in 2 if every adsorbate crowds every other), and wrongly in 3 of the 11 that didn't. It was off by 78 K (16%; +58 K) in 18 lowest reported temperatures of growth, against 47 K for guessing, and by 267 K (50%; +255 K) in 8 of decomposition, or 126 K (24%; +37 K) with graphite, against 86 K. Temperatures outside 50 to 650 °C count as those ends, and without graphite 9 of the 15 precursors didn't decompose below 650 °C. Most of the processes that grew the metal burn the ligands of Ru, Rh or Ir, and none confirms the model's growth from a chloride, or of a silicide or an aluminide. The model also missed our pass mark on published processes for Co, Cu, Ni, Pt, W and four nitrides, with no silicide or aluminide among them. They were listed beforehand, but the model was then changed after runs on closely related cycles, and a few weren't calculated. In rev-vdW-DF2 it grew the metal in 13 of 15 that did (7 if every adsorbate crowds every other, and 4 in RPBE), though two of those were only a Cu precursor's own decomposition. The count stayed at 13 until more of nitrogen's steps were added, which made it 14, but that came after these results had been seen, so the gain is no test. It grew the metal in just 2 of 12 more that had been set aside as poorer tests. It grew a conducting nitride in 2 of 10 that did, and only from 450 °C. Of 28 that gave an oxide, another nitride or nothing, it wrongly grew the conductor in 11 (4 with that crowding), and nothing in 14. With O₂ or O₃ as the only co-reactant, all 12 processes of Co, Cu, Ni and W really gave oxides, but it gave the metal in 7. It was off by a mean 122 K (23% of the absolute temperature; +89 K with its sign) in 11 lowest reported temperatures of growth, most of all on the nitrides, against 79 K for guessing their median. In 11 temperatures of decomposition, many only bounds and none on Cu or Ni, it was off by 264 K (51%; +264 K), or 135 K (26%; +84 K) with graphite, against 66 K. Those figures count as 650 °C the 2 that didn't grow below that, and the 7 that didn't decompose (1 with graphite)."], "members": [{"member": "Pt(CH2CHCH2)2", "note": "Perhaps lower in rev-vdW-DF2, r²SCAN+rVV10 and optB88-vdW. Its outcome depends on steps whose tops weren't found. As the precursor lands, a ligand already lets go of much of its hold on the metal, so its binding includes that, and its first barriers aren't those of the whole molecule. Whether a search finds such a form is partly chance, and can make similar precursors' binding differ by over 2 eV. The precursor's carbon has no sink in the model's main runs, so any that stays shuts the face, and limits the growth by assumption. A lack of deposition by the precursor alone, or a window's upper end, is therefore no sign that it's stable. In the other limit, if its carbon can also become graphite with no barrier, which may be too easy, the precursor alone first goes on depositing at 50 °C in rev-vdW-DF2. Only bare C atoms and chains become graphite, so any other fragments can jam the face, and delay that by over 100 K.", "rev-vdW-DF2": 323.0, "r²SCAN+rVV10": 323.0, "optB88-vdW": 323.0, "RPBE": 473.0}, {"member": "Pt(CH3)2(CO)2", "note": "With shared crowding, 473 K. The precursor's carbon has no sink in the model's main runs, so any that stays shuts the face, and limits the growth by assumption. A lack of deposition by the precursor alone, or a window's upper end, is therefore no sign that it's stable. In the other limit, if its carbon can also become graphite with no barrier, which may be too easy, the precursor alone first goes on depositing at 125 °C in rev-vdW-DF2. Only bare C atoms and chains become graphite, so any other fragments can jam the face, and delay that by over 100 K.", "rev-vdW-DF2": 398.0, "r²SCAN+rVV10": 398.0, "optB88-vdW": 398.0, "RPBE": 398.0}, {"member": "Pt(CH3)2(cod)", "note": "No temperature can be given in rev-vdW-DF2, r²SCAN+rVV10, optB88-vdW and RPBE. Its outcome depends on steps whose tops weren't found. As the precursor lands, a ligand already lets go of much of its hold on the metal, so its binding includes that, and its first barriers aren't those of the whole molecule. Whether a search finds such a form is partly chance, and can make similar precursors' binding differ by over 2 eV. The precursor's carbon has no sink in the model's main runs, so any that stays shuts the face, and limits the growth by assumption. A lack of deposition by the precursor alone, or a window's upper end, is therefore no sign that it's stable. In the other limit, if its carbon can also become graphite with no barrier, which may be too easy, the precursor alone first goes on depositing at 450 °C in rev-vdW-DF2. Only bare C atoms and chains become graphite, so any other fragments can jam the face, and delay that by over 100 K."}, {"member": "Pt(CH3)3Cp", "note": "No temperature can be given in rev-vdW-DF2, r²SCAN+rVV10 and RPBE. Its outcome depends on steps whose tops weren't found. As the precursor lands, a ligand already lets go of much of its hold on the metal, so its binding includes that, and its first barriers aren't those of the whole molecule. Whether a search finds such a form is partly chance, and can make similar precursors' binding differ by over 2 eV. The precursor's carbon has no sink in the model's main runs, so any that stays shuts the face, and limits the growth by assumption. A lack of deposition by the precursor alone, or a window's upper end, is therefore no sign that it's stable. In the other limit, if its carbon can also become graphite with no barrier, which may be too easy, the precursor alone first goes on depositing at 425 °C in rev-vdW-DF2. Only bare C atoms and chains become graphite, so any other fragments can jam the face, and delay that by over 100 K.", "optB88-vdW": 923.0}, {"member": "Pt(MeCp)(CH3)3", "note": "No temperature can be given in rev-vdW-DF2, r²SCAN+rVV10 and RPBE. Its outcome depends on steps whose tops weren't found. The precursor's carbon has no sink in the model's main runs, so any that stays shuts the face, and limits the growth by assumption. A lack of deposition by the precursor alone, or a window's upper end, is therefore no sign that it's stable. In the other limit, if its carbon can also become graphite with no barrier, which may be too easy, the precursor alone first goes on depositing at 425 °C in rev-vdW-DF2. Only bare C atoms and chains become graphite, so any other fragments can jam the face, and delay that by over 100 K.", "optB88-vdW": 923.0}, {"member": "Pt(PF3)4", "note": "None up to 923 K in RPBE. Perhaps lower in rev-vdW-DF2, r²SCAN+rVV10 and optB88-vdW. Its outcome depends on steps whose tops weren't found.", "rev-vdW-DF2": 323.0, "r²SCAN+rVV10": 323.0, "optB88-vdW": 323.0}, {"member": "Pt(acac)2", "note": "No temperature can be given in rev-vdW-DF2 and RPBE. Its outcome depends on steps whose tops weren't found. The precursor's carbon has no sink in the model's main runs, so any that stays shuts the face, and limits the growth by assumption. A lack of deposition by the precursor alone, or a window's upper end, is therefore no sign that it's stable. In the other limit, if its carbon can also become graphite with no barrier, which may be too easy, the precursor alone first goes on depositing at 175 °C in rev-vdW-DF2. Only bare C atoms and chains become graphite, so any other fragments can jam the face, and delay that by over 100 K.", "r²SCAN+rVV10": 673.0, "optB88-vdW": 598.0}], "agreement": {"all methods but RPBE": {"on_each_member's_sign": {"agree": 4, "disagree": 0}, "on_each_pair's_order": {"agree": 5, "disagree": 0, "too_close_to_tell": 1}}, "all methods": {"on_each_member's_sign": {"agree": 4, "disagree": 0}, "on_each_pair's_order": {"agree": 4, "disagree": 1, "too_close_to_tell": 1}}, "r²SCAN+rVV10 against optB88-vdW": {"on_each_member's_sign": {"agree": 4, "disagree": 0}, "on_each_pair's_order": {"agree": 5, "disagree": 0, "too_close_to_tell": 1}, "mean_difference": 18.8, "mean_absolute_difference_as_percent_of_the_mean_size": 4.6}, "rev-vdW-DF2 against optB88-vdW": {"on_each_member's_sign": {"agree": 3, "disagree": 0}, "on_each_pair's_order": {"agree": 2, "disagree": 0, "too_close_to_tell": 1}, "mean_difference": 0.0, "mean_absolute_difference_as_percent_of_the_mean_size": 0.0, "mean_absolute_difference_in_changes_between_members_as_percent_of_their_mean_size": 0.0}, "RPBE against optB88-vdW": {"on_each_member's_sign": {"agree": 2, "disagree": 0}, "on_each_pair's_order": {"agree": 0, "disagree": 1}, "mean_difference": 75.0, "mean_absolute_difference_as_percent_of_the_mean_size": 20.8, "mean_absolute_difference_in_changes_between_members_as_percent_of_their_mean_size": 200.0}}}, {"quantity": "the lowest temperature at which one dose of the precursor by itself leaves a C atom a nm² in broken ligands, in K", "methods_and_checks": ["Our own mean-field simulations of thermal ALD on one face of the film, every 25 °C from 50 to 650 °C, with rate constants from plane-wave DFT: rev-vdW-DF2's structures and vibrations, and each functional's single points. Doses are 10 Pa of the precursor for 2 s and 100 Pa of each co-reactant for 10 s. optB88-vdW is close kin to rev-vdW-DF2, and RPBE has no dispersion, which can give a molecule a false barrier to landing. The model has only the film's own surface and buries free carbon only where a quantity says so, so it can miss the decomposition that ends a real window. It assumes that by-products never return, so that an uphill cycle can run, that a dose of Si or B limits itself, and that just one layer of a compound film can react in a cycle, and mixes freely. It also assumes that H and a co-reactant's own species don't crowd the precursor's, though in DFT's layers they do. Many windows rest on that, so a note gives rev-vdW-DF2's value with shared crowding where it differs. Each cycle has its own list of steps, whose choice can change a carbon-bearing precursor's growth hundreds of times, and decide whether there is any. A full layer can jam, since a step's products need their whole size in it, which can give a false lack of growth. Growth can be very sensitive to those sizes: making one residue 7% smaller cut one cycle's a hundredfold, and giving fragments that differ only in H their own sizes, in place of one, moved some onsets by over 200 K, in several functionals alike. Growth counts as the film's where it's near its composition, the precursor doesn't go on depositing with its residues, and no one foreign solid stays favoured, with over one atom a nm² of its foreign elements on the face, through all the doses (in unlimited growth, the precursor's) of the last cycle, or of most of the last ones where they swing. One usually is after some dose, so a real film may be impure. Growth doesn't count as self-limited where a longer dose of the precursor, or of a co-reactant with Al or Zn, was found to raise the deposit steeply, to several layers. All four functionals put every checked deposition from a halide, a carbonyl or RuO4 too far uphill, by about half of its enthalpy's mean size, so a lack of growth, or etching, may be false even where they agree. This model missed our pass mark against published processes (70% of each outcome right, and temperatures within 50 K, better than guessing their median and 75% in order). So did an earlier version, whose cases guided its changes. It ran at its own doses, on flat faces, and is fitted to no case, but wasn't built blind to any. Growth counted, self-limited or not, at any temperature that the paper tried, unless one foreign solid stayed favoured. The figures are rev-vdW-DF2's. Its new cases are too few for a pass. Of 6 processes that grew the metal, it grew it in 3, but all of those are just old cases with one more dose. In 6 that grew an oxide or a nitride, it grew no metal, but nothing else either. For 7 precursors, its temperatures of decomposition were a mean 219 K from the published ones (42% of the absolute temperature; +162 K with its sign), or 120 K (23%; +40 K) if their carbon can become graphite, against 85 K for guessing their median. Many of the published ones are only upper bounds, and one is disputed. On the old cases, which are no test of the changes, it grew the metal in 19 of the 24 that did (RPBE in 4, and rev-vdW-DF2 in 2 if every adsorbate crowds every other), and wrongly in 3 of the 11 that didn't. It was off by 78 K (16%; +58 K) in 18 lowest reported temperatures of growth, against 47 K for guessing, and by 267 K (50%; +255 K) in 8 of decomposition, or 126 K (24%; +37 K) with graphite, against 86 K. Temperatures outside 50 to 650 °C count as those ends, and without graphite 9 of the 15 precursors didn't decompose below 650 °C. Most of the processes that grew the metal burn the ligands of Ru, Rh or Ir, and none confirms the model's growth from a chloride, or of a silicide or an aluminide. The model also missed our pass mark on published processes for Co, Cu, Ni, Pt, W and four nitrides, with no silicide or aluminide among them. They were listed beforehand, but the model was then changed after runs on closely related cycles, and a few weren't calculated. In rev-vdW-DF2 it grew the metal in 13 of 15 that did (7 if every adsorbate crowds every other, and 4 in RPBE), though two of those were only a Cu precursor's own decomposition. The count stayed at 13 until more of nitrogen's steps were added, which made it 14, but that came after these results had been seen, so the gain is no test. It grew the metal in just 2 of 12 more that had been set aside as poorer tests. It grew a conducting nitride in 2 of 10 that did, and only from 450 °C. Of 28 that gave an oxide, another nitride or nothing, it wrongly grew the conductor in 11 (4 with that crowding), and nothing in 14. With O₂ or O₃ as the only co-reactant, all 12 processes of Co, Cu, Ni and W really gave oxides, but it gave the metal in 7. It was off by a mean 122 K (23% of the absolute temperature; +89 K with its sign) in 11 lowest reported temperatures of growth, most of all on the nitrides, against 79 K for guessing their median. In 11 temperatures of decomposition, many only bounds and none on Cu or Ni, it was off by 264 K (51%; +264 K), or 135 K (26%; +84 K) with graphite, against 66 K. Those figures count as 650 °C the 2 that didn't grow below that, and the 7 that didn't decompose (1 with graphite)."], "members": [{"member": "Pt(CH2CHCH2)2", "note": "Perhaps lower in rev-vdW-DF2, r²SCAN+rVV10 and optB88-vdW. Its outcome depends on steps whose tops weren't found. As the precursor lands, a ligand already lets go of much of its hold on the metal, so its binding includes that, and its first barriers aren't those of the whole molecule. Whether a search finds such a form is partly chance, and can make similar precursors' binding differ by over 2 eV. The precursor's carbon has no sink in the model's main runs, so any that stays shuts the face, and limits the growth by assumption. A lack of deposition by the precursor alone, or a window's upper end, is therefore no sign that it's stable. In the other limit, if its carbon can also become graphite with no barrier, which may be too easy, the precursor alone first goes on depositing at 50 °C in rev-vdW-DF2. Only bare C atoms and chains become graphite, so any other fragments can jam the face, and delay that by over 100 K.", "rev-vdW-DF2": 323.0, "r²SCAN+rVV10": 323.0, "optB88-vdW": 323.0, "RPBE": 348.0}, {"member": "Pt(CH3)2(CO)2", "note": "Perhaps lower in rev-vdW-DF2, r²SCAN+rVV10, optB88-vdW and RPBE. The precursor's carbon has no sink in the model's main runs, so any that stays shuts the face, and limits the growth by assumption. A lack of deposition by the precursor alone, or a window's upper end, is therefore no sign that it's stable. In the other limit, if its carbon can also become graphite with no barrier, which may be too easy, the precursor alone first goes on depositing at 125 °C in rev-vdW-DF2. Only bare C atoms and chains become graphite, so any other fragments can jam the face, and delay that by over 100 K.", "rev-vdW-DF2": 323.0, "r²SCAN+rVV10": 323.0, "optB88-vdW": 323.0, "RPBE": 323.0}, {"member": "Pt(CH3)2(cod)", "note": "None up to 923 K in RPBE. Perhaps lower in rev-vdW-DF2, r²SCAN+rVV10 and optB88-vdW. Its outcome depends on steps whose tops weren't found. As the precursor lands, a ligand already lets go of much of its hold on the metal, so its binding includes that, and its first barriers aren't those of the whole molecule. Whether a search finds such a form is partly chance, and can make similar precursors' binding differ by over 2 eV. The precursor's carbon has no sink in the model's main runs, so any that stays shuts the face, and limits the growth by assumption. A lack of deposition by the precursor alone, or a window's upper end, is therefore no sign that it's stable. In the other limit, if its carbon can also become graphite with no barrier, which may be too easy, the precursor alone first goes on depositing at 450 °C in rev-vdW-DF2. Only bare C atoms and chains become graphite, so any other fragments can jam the face, and delay that by over 100 K.", "rev-vdW-DF2": 323.0, "r²SCAN+rVV10": 323.0, "optB88-vdW": 323.0}, {"member": "Pt(CH3)3Cp", "note": "None up to 923 K in RPBE. Perhaps lower in rev-vdW-DF2, r²SCAN+rVV10 and optB88-vdW. Its outcome depends on steps whose tops weren't found. As the precursor lands, a ligand already lets go of much of its hold on the metal, so its binding includes that, and its first barriers aren't those of the whole molecule. Whether a search finds such a form is partly chance, and can make similar precursors' binding differ by over 2 eV. The precursor's carbon has no sink in the model's main runs, so any that stays shuts the face, and limits the growth by assumption. A lack of deposition by the precursor alone, or a window's upper end, is therefore no sign that it's stable. In the other limit, if its carbon can also become graphite with no barrier, which may be too easy, the precursor alone first goes on depositing at 425 °C in rev-vdW-DF2. Only bare C atoms and chains become graphite, so any other fragments can jam the face, and delay that by over 100 K.", "rev-vdW-DF2": 323.0, "r²SCAN+rVV10": 323.0, "optB88-vdW": 323.0}, {"member": "Pt(MeCp)(CH3)3", "note": "None up to 923 K in RPBE. Perhaps lower in rev-vdW-DF2, r²SCAN+rVV10 and optB88-vdW. Its outcome depends on steps whose tops weren't found. The precursor's carbon has no sink in the model's main runs, so any that stays shuts the face, and limits the growth by assumption. A lack of deposition by the precursor alone, or a window's upper end, is therefore no sign that it's stable. In the other limit, if its carbon can also become graphite with no barrier, which may be too easy, the precursor alone first goes on depositing at 425 °C in rev-vdW-DF2. Only bare C atoms and chains become graphite, so any other fragments can jam the face, and delay that by over 100 K.", "rev-vdW-DF2": 323.0, "r²SCAN+rVV10": 323.0, "optB88-vdW": 323.0}, {"member": "Pt(acac)2", "note": "None up to 923 K in RPBE. Perhaps lower in rev-vdW-DF2, r²SCAN+rVV10 and optB88-vdW. Its outcome depends on steps whose tops weren't found. The precursor's carbon has no sink in the model's main runs, so any that stays shuts the face, and limits the growth by assumption. A lack of deposition by the precursor alone, or a window's upper end, is therefore no sign that it's stable. In the other limit, if its carbon can also become graphite with no barrier, which may be too easy, the precursor alone first goes on depositing at 175 °C in rev-vdW-DF2. Only bare C atoms and chains become graphite, so any other fragments can jam the face, and delay that by over 100 K.", "rev-vdW-DF2": 323.0, "r²SCAN+rVV10": 323.0, "optB88-vdW": 323.0}], "agreement": {"all methods but RPBE": {"on_each_member's_sign": {"agree": 6, "disagree": 0}, "on_each_pair's_order": {"agree": 0, "disagree": 0, "too_close_to_tell": 15}}, "all methods": {"on_each_member's_sign": {"agree": 6, "disagree": 0}, "on_each_pair's_order": {"agree": 0, "disagree": 0, "too_close_to_tell": 15}}, "r²SCAN+rVV10 against rev-vdW-DF2": {"on_each_member's_sign": {"agree": 6, "disagree": 0}, "on_each_pair's_order": {"agree": 0, "disagree": 0, "too_close_to_tell": 15}, "mean_difference": 0.0, "mean_absolute_difference_as_percent_of_the_mean_size": 0.0, "mean_absolute_difference_in_changes_between_members_as_percent_of_their_mean_size": null}, "optB88-vdW against rev-vdW-DF2": {"on_each_member's_sign": {"agree": 6, "disagree": 0}, "on_each_pair's_order": {"agree": 0, "disagree": 0, "too_close_to_tell": 15}, "mean_difference": 0.0, "mean_absolute_difference_as_percent_of_the_mean_size": 0.0, "mean_absolute_difference_in_changes_between_members_as_percent_of_their_mean_size": null}, "RPBE against rev-vdW-DF2": {"on_each_member's_sign": {"agree": 2, "disagree": 0}, "on_each_pair's_order": {"agree": 0, "disagree": 0, "too_close_to_tell": 1}, "mean_difference": 12.5, "mean_absolute_difference_as_percent_of_the_mean_size": 3.9, "mean_absolute_difference_in_changes_between_members_as_percent_of_their_mean_size": null}}}, {"quantity": "the lowest temperature at which the precursor by itself goes on depositing if its carbon can also become graphite with no barrier, in K", "methods_and_checks": ["Our own mean-field simulations of thermal ALD on one face of the film, every 25 °C from 50 to 650 °C, with rate constants from plane-wave DFT: rev-vdW-DF2's structures and vibrations, and each functional's single points. Doses are 10 Pa of the precursor for 2 s and 100 Pa of each co-reactant for 10 s. optB88-vdW is close kin to rev-vdW-DF2, and RPBE has no dispersion, which can give a molecule a false barrier to landing. The model has only the film's own surface and buries free carbon only where a quantity says so, so it can miss the decomposition that ends a real window. It assumes that by-products never return, so that an uphill cycle can run, that a dose of Si or B limits itself, and that just one layer of a compound film can react in a cycle, and mixes freely. It also assumes that H and a co-reactant's own species don't crowd the precursor's, though in DFT's layers they do. Many windows rest on that, so a note gives rev-vdW-DF2's value with shared crowding where it differs. Each cycle has its own list of steps, whose choice can change a carbon-bearing precursor's growth hundreds of times, and decide whether there is any. A full layer can jam, since a step's products need their whole size in it, which can give a false lack of growth. Growth can be very sensitive to those sizes: making one residue 7% smaller cut one cycle's a hundredfold, and giving fragments that differ only in H their own sizes, in place of one, moved some onsets by over 200 K, in several functionals alike. Growth counts as the film's where it's near its composition, the precursor doesn't go on depositing with its residues, and no one foreign solid stays favoured, with over one atom a nm² of its foreign elements on the face, through all the doses (in unlimited growth, the precursor's) of the last cycle, or of most of the last ones where they swing. One usually is after some dose, so a real film may be impure. Growth doesn't count as self-limited where a longer dose of the precursor, or of a co-reactant with Al or Zn, was found to raise the deposit steeply, to several layers. All four functionals put every checked deposition from a halide, a carbonyl or RuO4 too far uphill, by about half of its enthalpy's mean size, so a lack of growth, or etching, may be false even where they agree. This model missed our pass mark against published processes (70% of each outcome right, and temperatures within 50 K, better than guessing their median and 75% in order). So did an earlier version, whose cases guided its changes. It ran at its own doses, on flat faces, and is fitted to no case, but wasn't built blind to any. Growth counted, self-limited or not, at any temperature that the paper tried, unless one foreign solid stayed favoured. The figures are rev-vdW-DF2's. Its new cases are too few for a pass. Of 6 processes that grew the metal, it grew it in 3, but all of those are just old cases with one more dose. In 6 that grew an oxide or a nitride, it grew no metal, but nothing else either. For 7 precursors, its temperatures of decomposition were a mean 219 K from the published ones (42% of the absolute temperature; +162 K with its sign), or 120 K (23%; +40 K) if their carbon can become graphite, against 85 K for guessing their median. Many of the published ones are only upper bounds, and one is disputed. On the old cases, which are no test of the changes, it grew the metal in 19 of the 24 that did (RPBE in 4, and rev-vdW-DF2 in 2 if every adsorbate crowds every other), and wrongly in 3 of the 11 that didn't. It was off by 78 K (16%; +58 K) in 18 lowest reported temperatures of growth, against 47 K for guessing, and by 267 K (50%; +255 K) in 8 of decomposition, or 126 K (24%; +37 K) with graphite, against 86 K. Temperatures outside 50 to 650 °C count as those ends, and without graphite 9 of the 15 precursors didn't decompose below 650 °C. Most of the processes that grew the metal burn the ligands of Ru, Rh or Ir, and none confirms the model's growth from a chloride, or of a silicide or an aluminide. The model also missed our pass mark on published processes for Co, Cu, Ni, Pt, W and four nitrides, with no silicide or aluminide among them. They were listed beforehand, but the model was then changed after runs on closely related cycles, and a few weren't calculated. In rev-vdW-DF2 it grew the metal in 13 of 15 that did (7 if every adsorbate crowds every other, and 4 in RPBE), though two of those were only a Cu precursor's own decomposition. The count stayed at 13 until more of nitrogen's steps were added, which made it 14, but that came after these results had been seen, so the gain is no test. It grew the metal in just 2 of 12 more that had been set aside as poorer tests. It grew a conducting nitride in 2 of 10 that did, and only from 450 °C. Of 28 that gave an oxide, another nitride or nothing, it wrongly grew the conductor in 11 (4 with that crowding), and nothing in 14. With O₂ or O₃ as the only co-reactant, all 12 processes of Co, Cu, Ni and W really gave oxides, but it gave the metal in 7. It was off by a mean 122 K (23% of the absolute temperature; +89 K with its sign) in 11 lowest reported temperatures of growth, most of all on the nitrides, against 79 K for guessing their median. In 11 temperatures of decomposition, many only bounds and none on Cu or Ni, it was off by 264 K (51%; +264 K), or 135 K (26%; +84 K) with graphite, against 66 K. Those figures count as 650 °C the 2 that didn't grow below that, and the 7 that didn't decompose (1 with graphite)."], "members": [{"member": "Pt(CH2CHCH2)2", "note": "Perhaps lower in rev-vdW-DF2, r²SCAN+rVV10 and optB88-vdW. Its outcome depends on steps whose tops weren't found. As the precursor lands, a ligand already lets go of much of its hold on the metal, so its binding includes that, and its first barriers aren't those of the whole molecule. Whether a search finds such a form is partly chance, and can make similar precursors' binding differ by over 2 eV. The precursor's carbon has no sink in the model's main runs, so any that stays shuts the face, and limits the growth by assumption. A lack of deposition by the precursor alone, or a window's upper end, is therefore no sign that it's stable. In the other limit, if its carbon can also become graphite with no barrier, which may be too easy, the precursor alone first goes on depositing at 50 °C in rev-vdW-DF2. Only bare C atoms and chains become graphite, so any other fragments can jam the face, and delay that by over 100 K.", "rev-vdW-DF2": 323.0, "r²SCAN+rVV10": 323.0, "optB88-vdW": 323.0, "RPBE": 473.0}, {"member": "Pt(CH3)2(CO)2", "note": "With shared crowding, 473 K. The precursor's carbon has no sink in the model's main runs, so any that stays shuts the face, and limits the growth by assumption. A lack of deposition by the precursor alone, or a window's upper end, is therefore no sign that it's stable. In the other limit, if its carbon can also become graphite with no barrier, which may be too easy, the precursor alone first goes on depositing at 125 °C in rev-vdW-DF2. Only bare C atoms and chains become graphite, so any other fragments can jam the face, and delay that by over 100 K.", "rev-vdW-DF2": 398.0, "r²SCAN+rVV10": 398.0, "optB88-vdW": 398.0, "RPBE": 398.0}, {"member": "Pt(CH3)2(cod)", "note": "No temperature can be given in RPBE. With shared crowding, 673 K. Its outcome depends on steps whose tops weren't found. As the precursor lands, a ligand already lets go of much of its hold on the metal, so its binding includes that, and its first barriers aren't those of the whole molecule. Whether a search finds such a form is partly chance, and can make similar precursors' binding differ by over 2 eV. The precursor's carbon has no sink in the model's main runs, so any that stays shuts the face, and limits the growth by assumption. A lack of deposition by the precursor alone, or a window's upper end, is therefore no sign that it's stable. In the other limit, if its carbon can also become graphite with no barrier, which may be too easy, the precursor alone first goes on depositing at 450 °C in rev-vdW-DF2. Only bare C atoms and chains become graphite, so any other fragments can jam the face, and delay that by over 100 K.", "rev-vdW-DF2": 723.0, "r²SCAN+rVV10": 773.0, "optB88-vdW": 673.0}, {"member": "Pt(CH3)3Cp", "note": "No temperature can be given in RPBE. With shared crowding, 723 K. Its outcome depends on steps whose tops weren't found. As the precursor lands, a ligand already lets go of much of its hold on the metal, so its binding includes that, and its first barriers aren't those of the whole molecule. Whether a search finds such a form is partly chance, and can make similar precursors' binding differ by over 2 eV. The precursor's carbon has no sink in the model's main runs, so any that stays shuts the face, and limits the growth by assumption. A lack of deposition by the precursor alone, or a window's upper end, is therefore no sign that it's stable. In the other limit, if its carbon can also become graphite with no barrier, which may be too easy, the precursor alone first goes on depositing at 425 °C in rev-vdW-DF2. Only bare C atoms and chains become graphite, so any other fragments can jam the face, and delay that by over 100 K.", "rev-vdW-DF2": 698.0, "r²SCAN+rVV10": 773.0, "optB88-vdW": 698.0}, {"member": "Pt(MeCp)(CH3)3", "note": "No temperature can be given in RPBE. With shared crowding, 673 K. Its outcome depends on steps whose tops weren't found. The precursor's carbon has no sink in the model's main runs, so any that stays shuts the face, and limits the growth by assumption. A lack of deposition by the precursor alone, or a window's upper end, is therefore no sign that it's stable. In the other limit, if its carbon can also become graphite with no barrier, which may be too easy, the precursor alone first goes on depositing at 425 °C in rev-vdW-DF2. Only bare C atoms and chains become graphite, so any other fragments can jam the face, and delay that by over 100 K.", "rev-vdW-DF2": 698.0, "r²SCAN+rVV10": 748.0, "optB88-vdW": 498.0}, {"member": "Pt(acac)2", "note": "No temperature can be given in RPBE. With shared crowding, 473 K. Its outcome depends on steps whose tops weren't found. The precursor's carbon has no sink in the model's main runs, so any that stays shuts the face, and limits the growth by assumption. A lack of deposition by the precursor alone, or a window's upper end, is therefore no sign that it's stable. In the other limit, if its carbon can also become graphite with no barrier, which may be too easy, the precursor alone first goes on depositing at 175 °C in rev-vdW-DF2. Only bare C atoms and chains become graphite, so any other fragments can jam the face, and delay that by over 100 K.", "rev-vdW-DF2": 448.0, "r²SCAN+rVV10": 423.0, "optB88-vdW": 473.0}], "agreement": {"all methods but RPBE": {"on_each_member's_sign": {"agree": 6, "disagree": 0}, "on_each_pair's_order": {"agree": 10, "disagree": 0, "too_close_to_tell": 5}}, "all methods": {"on_each_member's_sign": {"agree": 6, "disagree": 0}, "on_each_pair's_order": {"agree": 9, "disagree": 1, "too_close_to_tell": 5}}, "r²SCAN+rVV10 against rev-vdW-DF2": {"on_each_member's_sign": {"agree": 6, "disagree": 0}, "on_each_pair's_order": {"agree": 11, "disagree": 0, "too_close_to_tell": 4}, "mean_absolute_difference_as_percent_of_the_mean_size": 6.1, "mean_absolute_difference_in_changes_between_members_as_percent_of_their_mean_size": 22.2}, "optB88-vdW against rev-vdW-DF2": {"on_each_member's_sign": {"agree": 6, "disagree": 0}, "on_each_pair's_order": {"agree": 11, "disagree": 0, "too_close_to_tell": 4}, "mean_difference": -37.5, "mean_absolute_difference_as_percent_of_the_mean_size": 8.4, "mean_absolute_difference_in_changes_between_members_as_percent_of_their_mean_size": 40.5}, "RPBE against rev-vdW-DF2": {"on_each_member's_sign": {"agree": 2, "disagree": 0}, "on_each_pair's_order": {"agree": 0, "disagree": 1}, "mean_difference": 75.0, "mean_absolute_difference_as_percent_of_the_mean_size": 20.8, "mean_absolute_difference_in_changes_between_members_as_percent_of_their_mean_size": 200.0}}}, {"quantity": "the width of the film's window of self-limited growth up to 400 °C, in K (25 for each temperature in it)", "methods_and_checks": ["Our own mean-field simulations of thermal ALD on one face of the film, every 25 °C from 50 to 650 °C, with rate constants from plane-wave DFT: rev-vdW-DF2's structures and vibrations, and each functional's single points. Doses are 10 Pa of the precursor for 2 s and 100 Pa of each co-reactant for 10 s. optB88-vdW is close kin to rev-vdW-DF2, and RPBE has no dispersion, which can give a molecule a false barrier to landing. The model has only the film's own surface and buries free carbon only where a quantity says so, so it can miss the decomposition that ends a real window. It assumes that by-products never return, so that an uphill cycle can run, that a dose of Si or B limits itself, and that just one layer of a compound film can react in a cycle, and mixes freely. It also assumes that H and a co-reactant's own species don't crowd the precursor's, though in DFT's layers they do. Many windows rest on that, so a note gives rev-vdW-DF2's value with shared crowding where it differs. Each cycle has its own list of steps, whose choice can change a carbon-bearing precursor's growth hundreds of times, and decide whether there is any. A full layer can jam, since a step's products need their whole size in it, which can give a false lack of growth. Growth can be very sensitive to those sizes: making one residue 7% smaller cut one cycle's a hundredfold, and giving fragments that differ only in H their own sizes, in place of one, moved some onsets by over 200 K, in several functionals alike. Growth counts as the film's where it's near its composition, the precursor doesn't go on depositing with its residues, and no one foreign solid stays favoured, with over one atom a nm² of its foreign elements on the face, through all the doses (in unlimited growth, the precursor's) of the last cycle, or of most of the last ones where they swing. One usually is after some dose, so a real film may be impure. Growth doesn't count as self-limited where a longer dose of the precursor, or of a co-reactant with Al or Zn, was found to raise the deposit steeply, to several layers. All four functionals put every checked deposition from a halide, a carbonyl or RuO4 too far uphill, by about half of its enthalpy's mean size, so a lack of growth, or etching, may be false even where they agree. This model missed our pass mark against published processes (70% of each outcome right, and temperatures within 50 K, better than guessing their median and 75% in order). So did an earlier version, whose cases guided its changes. It ran at its own doses, on flat faces, and is fitted to no case, but wasn't built blind to any. Growth counted, self-limited or not, at any temperature that the paper tried, unless one foreign solid stayed favoured. The figures are rev-vdW-DF2's. Its new cases are too few for a pass. Of 6 processes that grew the metal, it grew it in 3, but all of those are just old cases with one more dose. In 6 that grew an oxide or a nitride, it grew no metal, but nothing else either. For 7 precursors, its temperatures of decomposition were a mean 219 K from the published ones (42% of the absolute temperature; +162 K with its sign), or 120 K (23%; +40 K) if their carbon can become graphite, against 85 K for guessing their median. Many of the published ones are only upper bounds, and one is disputed. On the old cases, which are no test of the changes, it grew the metal in 19 of the 24 that did (RPBE in 4, and rev-vdW-DF2 in 2 if every adsorbate crowds every other), and wrongly in 3 of the 11 that didn't. It was off by 78 K (16%; +58 K) in 18 lowest reported temperatures of growth, against 47 K for guessing, and by 267 K (50%; +255 K) in 8 of decomposition, or 126 K (24%; +37 K) with graphite, against 86 K. Temperatures outside 50 to 650 °C count as those ends, and without graphite 9 of the 15 precursors didn't decompose below 650 °C. Most of the processes that grew the metal burn the ligands of Ru, Rh or Ir, and none confirms the model's growth from a chloride, or of a silicide or an aluminide. The model also missed our pass mark on published processes for Co, Cu, Ni, Pt, W and four nitrides, with no silicide or aluminide among them. They were listed beforehand, but the model was then changed after runs on closely related cycles, and a few weren't calculated. In rev-vdW-DF2 it grew the metal in 13 of 15 that did (7 if every adsorbate crowds every other, and 4 in RPBE), though two of those were only a Cu precursor's own decomposition. The count stayed at 13 until more of nitrogen's steps were added, which made it 14, but that came after these results had been seen, so the gain is no test. It grew the metal in just 2 of 12 more that had been set aside as poorer tests. It grew a conducting nitride in 2 of 10 that did, and only from 450 °C. Of 28 that gave an oxide, another nitride or nothing, it wrongly grew the conductor in 11 (4 with that crowding), and nothing in 14. With O₂ or O₃ as the only co-reactant, all 12 processes of Co, Cu, Ni and W really gave oxides, but it gave the metal in 7. It was off by a mean 122 K (23% of the absolute temperature; +89 K with its sign) in 11 lowest reported temperatures of growth, most of all on the nitrides, against 79 K for guessing their median. In 11 temperatures of decomposition, many only bounds and none on Cu or Ni, it was off by 264 K (51%; +264 K), or 135 K (26%; +84 K) with graphite, against 66 K. Those figures count as 650 °C the 2 that didn't grow below that, and the 7 that didn't decompose (1 with graphite)."], "members": [{"member": "Pt(CH2CHCH2)2", "note": "With shared crowding, 0 K. The precursor's own deposition leaves 75 K of rev-vdW-DF2's window if its carbon can also become graphite with no barrier. At 300 °C rev-vdW-DF2 favours solid C after Pt(CH2CHCH2)2, by 1.39 eV an atom; and Pt3O4 after O2, by 0.12 eV an atom; and C after CH3OH, by 0.09 eV an atom. The model keeps such atoms on top, for another dose to remove, so a real film may be less pure, or that solid. Its outcome depends on steps whose tops weren't found. As the precursor lands, a ligand already lets go of much of its hold on the metal, so its binding includes that, and its first barriers aren't those of the whole molecule. Whether a search finds such a form is partly chance, and can make similar precursors' binding differ by over 2 eV. The precursor's carbon has no sink in the model's main runs, so any that stays shuts the face, and limits the growth by assumption. A lack of deposition by the precursor alone, or a window's upper end, is therefore no sign that it's stable. In the other limit, if its carbon can also become graphite with no barrier, which may be too easy, the precursor alone first goes on depositing at 50 °C in rev-vdW-DF2. Only bare C atoms and chains become graphite, so any other fragments can jam the face, and delay that by over 100 K. PtO2 leaves as fast as its vapour pressure in the model allows at 450 to 500 °C in optB88-vdW. That rate is an upper bound, and the pressure can be several powers of ten off, so any etching, onset or end of growth there is unsure. Growth counts as self-limited at 250 to 325 °C in rev-vdW-DF2; 300 to 400 °C in r²SCAN+rVV10; 275 °C in optB88-vdW, though it's unlimited at a lower temperature. Only thresholds tell the two apart, so it may still rise in step with the dose.", "rev-vdW-DF2": 100.0, "r²SCAN+rVV10": 100.0, "RPBE": 0.0}, {"member": "Pt(CH3)2(CO)2", "note": "The precursor's carbon has no sink in the model's main runs, so any that stays shuts the face, and limits the growth by assumption. A lack of deposition by the precursor alone, or a window's upper end, is therefore no sign that it's stable. In the other limit, if its carbon can also become graphite with no barrier, which may be too easy, the precursor alone first goes on depositing at 125 °C in rev-vdW-DF2. Only bare C atoms and chains become graphite, so any other fragments can jam the face, and delay that by over 100 K. PtO2 leaves as fast as its vapour pressure in the model allows at 450 to 500 °C in optB88-vdW. That rate is an upper bound, and the pressure can be several powers of ten off, so any etching, onset or end of growth there is unsure. Growth counts as self-limited at 175 to 200 °C in RPBE, though it's unlimited at a lower temperature. Only thresholds tell the two apart, so it may still rise in step with the dose.", "rev-vdW-DF2": 0.0, "r²SCAN+rVV10": 0.0, "optB88-vdW": 0.0, "RPBE": 0.0}, {"member": "Pt(CH3)2(cod)", "note": "With shared crowding, 0 K. At 325 °C rev-vdW-DF2 favours solid C after Pt(CH3)2(cod), by 1.05 eV an atom; and Pt3O4 after O2, by 0.10 eV an atom; and C after CH3OH, by 0.09 eV an atom. The model keeps such atoms on top, for another dose to remove, so a real film may be less pure, or that solid. Its outcome depends on steps whose tops weren't found. As the precursor lands, a ligand already lets go of much of its hold on the metal, so its binding includes that, and its first barriers aren't those of the whole molecule. Whether a search finds such a form is partly chance, and can make similar precursors' binding differ by over 2 eV. The precursor's carbon has no sink in the model's main runs, so any that stays shuts the face, and limits the growth by assumption. A lack of deposition by the precursor alone, or a window's upper end, is therefore no sign that it's stable. In the other limit, if its carbon can also become graphite with no barrier, which may be too easy, the precursor alone first goes on depositing at 450 °C in rev-vdW-DF2. Only bare C atoms and chains become graphite, so any other fragments can jam the face, and delay that by over 100 K. PtO2 leaves as fast as its vapour pressure in the model allows at 450 to 500 °C in optB88-vdW. That rate is an upper bound, and the pressure can be several powers of ten off, so any etching, onset or end of growth there is unsure. At 125 °C in optB88-vdW the cycles don't settle, but swing, and their mean is given. Such swings need the model's uniform layer, and may not be real. Up to 400 °C the film is etched as PtO2 in only some functionals (300 to 400 °C in RPBE), so that may be their error. At 300 °C that gas's vapour pressure is about 1e-11 Pa in rev-vdW-DF2, 1e-18 Pa in r²SCAN+rVV10, 1e-12 Pa in optB88-vdW and 1e2 Pa in RPBE.", "rev-vdW-DF2": 175.0, "r²SCAN+rVV10": 75.0, "optB88-vdW": 175.0, "RPBE": 0.0}, {"member": "Pt(CH3)3Cp", "note": "At 325 °C rev-vdW-DF2 favours solid C after Pt(CH3)3Cp, by 0.96 eV an atom; and Pt3O4 after O2, by 0.10 eV an atom; and C after CH3OH, by 0.09 eV an atom. The model keeps such atoms on top, for another dose to remove, so a real film may be less pure, or that solid. Its outcome depends on steps whose tops weren't found. As the precursor lands, a ligand already lets go of much of its hold on the metal, so its binding includes that, and its first barriers aren't those of the whole molecule. Whether a search finds such a form is partly chance, and can make similar precursors' binding differ by over 2 eV. The precursor's carbon has no sink in the model's main runs, so any that stays shuts the face, and limits the growth by assumption. A lack of deposition by the precursor alone, or a window's upper end, is therefore no sign that it's stable. In the other limit, if its carbon can also become graphite with no barrier, which may be too easy, the precursor alone first goes on depositing at 425 °C in rev-vdW-DF2. Only bare C atoms and chains become graphite, so any other fragments can jam the face, and delay that by over 100 K. PtO2 leaves as fast as its vapour pressure in the model allows at 450 to 500 °C in optB88-vdW. That rate is an upper bound, and the pressure can be several powers of ten off, so any etching, onset or end of growth there is unsure. Up to 400 °C the film is etched as PtO2 in only some functionals (300 to 400 °C in RPBE), so that may be their error. At 300 °C that gas's vapour pressure is about 1e-11 Pa in rev-vdW-DF2, 1e-18 Pa in r²SCAN+rVV10, 1e-12 Pa in optB88-vdW and 1e2 Pa in RPBE.", "rev-vdW-DF2": 200.0, "r²SCAN+rVV10": 75.0, "optB88-vdW": 200.0, "RPBE": 0.0}, {"member": "Pt(MeCp)(CH3)3", "note": "With shared crowding, 125 K. At 325 °C rev-vdW-DF2 favours solid C after Pt(MeCp)(CH3)3, by 0.99 eV an atom; and Pt3O4 after O2, by 0.10 eV an atom; and C after CH3OH, by 0.09 eV an atom. The model keeps such atoms on top, for another dose to remove, so a real film may be less pure, or that solid. Its outcome depends on steps whose tops weren't found. The precursor's carbon has no sink in the model's main runs, so any that stays shuts the face, and limits the growth by assumption. A lack of deposition by the precursor alone, or a window's upper end, is therefore no sign that it's stable. In the other limit, if its carbon can also become graphite with no barrier, which may be too easy, the precursor alone first goes on depositing at 425 °C in rev-vdW-DF2. Only bare C atoms and chains become graphite, so any other fragments can jam the face, and delay that by over 100 K. PtO2 leaves as fast as its vapour pressure in the model allows at 450 to 500 °C in optB88-vdW. That rate is an upper bound, and the pressure can be several powers of ten off, so any etching, onset or end of growth there is unsure. Up to 400 °C the film is etched as PtO2 in only some functionals (300 to 400 °C in RPBE), so that may be their error. At 300 °C that gas's vapour pressure is about 1e-11 Pa in rev-vdW-DF2, 1e-18 Pa in r²SCAN+rVV10, 1e-12 Pa in optB88-vdW and 1e2 Pa in RPBE.", "rev-vdW-DF2": 175.0, "r²SCAN+rVV10": 75.0, "optB88-vdW": 175.0, "RPBE": 0.0}, {"member": "Pt(PF3)4", "note": "Its outcome depends on steps whose tops weren't found. PtO2 leaves as fast as its vapour pressure in the model allows at 450 to 500 °C in optB88-vdW. That rate is an upper bound, and the pressure can be several powers of ten off, so any etching, onset or end of growth there is unsure. Up to 400 °C the film is etched as PtO2 in only some functionals (300 to 400 °C in RPBE), so that may be their error. At 300 °C that gas's vapour pressure is about 1e-11 Pa in rev-vdW-DF2, 1e-18 Pa in r²SCAN+rVV10, 1e-12 Pa in optB88-vdW and 1e2 Pa in RPBE.", "rev-vdW-DF2": 0.0, "optB88-vdW": 0.0, "RPBE": 0.0}, {"member": "Pt(acac)2", "note": "The precursor's own deposition leaves 0 K of rev-vdW-DF2's window if its carbon can also become graphite with no barrier. At 325 °C rev-vdW-DF2 favours solid C after Pt(acac)2, by 1.12 eV an atom; and Pt3O4 after O2, by 0.10 eV an atom; and C after CH3OH, by 0.09 eV an atom. The model keeps such atoms on top, for another dose to remove, so a real film may be less pure, or that solid. Its outcome depends on steps whose tops weren't found. The precursor's carbon has no sink in the model's main runs, so any that stays shuts the face, and limits the growth by assumption. A lack of deposition by the precursor alone, or a window's upper end, is therefore no sign that it's stable. In the other limit, if its carbon can also become graphite with no barrier, which may be too easy, the precursor alone first goes on depositing at 175 °C in rev-vdW-DF2. Only bare C atoms and chains become graphite, so any other fragments can jam the face, and delay that by over 100 K. PtO2 leaves as fast as its vapour pressure in the model allows at 450 to 500 °C in optB88-vdW. That rate is an upper bound, and the pressure can be several powers of ten off, so any etching, onset or end of growth there is unsure. Up to 400 °C the film is etched as PtO2 in only some functionals (300 to 400 °C in RPBE), so that may be their error. At 300 °C that gas's vapour pressure is about 1e-11 Pa in rev-vdW-DF2, 1e-18 Pa in r²SCAN+rVV10, 1e-12 Pa in optB88-vdW and 1e2 Pa in RPBE.", "rev-vdW-DF2": 175.0, "r²SCAN+rVV10": 100.0, "optB88-vdW": 150.0, "RPBE": 0.0}]}]}